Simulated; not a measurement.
{"material": "Fm-3m Ir(100) on C2/c Bi₂Ti₄O₁₁(100)", "family": "metals on semiconductors and insulators", "design": {"substrate": "Bi2Ti4O11", "film": "Ir", "fit": 1}, "method": "One abrupt interface between two stoichiometric slabs in vacuum, at 0 K, with the film strained to the substrate. Indices are on the axes of each space group's standard setting. Each crystal was relaxed beforehand in r²SCAN+rVV10 in VASP. The learned potential PET-MAD ranked its faces and endings, and with D3 chose the arrangement, and but for magnetic metals and some other magnets set the film's thinning and inner displacements and each slab's far face, which DFT holds as they are. r²SCAN+rVV10 in our DFT code (PAW, 480 eV, dipole correction) relaxed up to 6 Å on each side of the interface, and the same atoms of each slab alone, for up to three pairs of endings. The values are those of the pair with the highest work of separation less the cost of its two cuts, which is the potential's less what the bare slabs gain in DFT. Band edges are those of the unstrained bulk crystals in HSE06, plus any spin–orbit shift from r²SCAN in VASP, lined up by the atoms' potentials in each slab's middle, and followed to the interface along any field there.", "check_against_measurements": {"summary": "The barriers were compared with published measurements on 249 pairs, whatever face was measured and with a pair's two barriers related by its measured gap, and were 0.45 eV off for electrons and 0.53 for holes (root mean square), with the largest misses on wide gaps. Their differences between two substrates under one metal beat predicting none, though for electrons only narrowly without the gaps of over 5 eV, but those between two metals on one substrate didn't: they were 0.44 eV off against 0.38, though 70% of those measured at 0.2 eV or more had the right sign. The works were compared with those of 62 pairs, mostly from liquid drops on ceramics or glass and then raised by 28% (the median by which the solid metals' calculated surface energies exceed their liquids' measured surface tensions), and were 0.76 J/m² too high on average, most of all on nitrides, SiC and diamond, and their differences were worse than predicting none (1.04 against 0.54 J/m²). The dipole is unchecked. Where two metals' barriers were calculated to differ by 0.65 eV or more, the measured difference was typically a third of that, so a ranking of metals is the calculation's, and may not hold in real contacts. The 25 electron barriers that were calculated at 0.6 eV or less, with 1.5 eV or more for holes, were 0.5 eV too low on average. About a fifth of the library was added after this comparison: most of its magnets, ordered alloys and semimetals, every crystal of over 24 atoms, and those with Pr, Nd or a noble gas. Eleven electron barriers with those metals, seven of them Cr's, were then 0.77 eV off, or 0.43 without Cr on BN, which was 2.2 eV too low. Three more were stopped unfinished.", "properties": {"electron barrier": {"bar": "missed, with an error in a change of substrate of 0.63 eV, against a bar of 0.40 and 1.31 for predicting no change", "least_change_taken_as_resolved": "0.65 eV"}, "hole barrier": {"bar": "missed, with an error in a change of substrate of 0.80 eV, against a bar of 0.40 and 1.71 for predicting no change", "least_change_taken_as_resolved": "0.8 eV"}}, "failed": {"a barrier's change between two metals on one substrate": "an error of 0.44 eV, against a bar of 0.40 and 0.38 for predicting no change", "work of separation": "an error in a change of 1.04 J/m², against a bar of 0.45 and 0.54 for predicting no change"}}, "known_limit": "Against measurements of liquid metals on crystals with a gap, this method's works of separation did worse than predicting no change. They are those of ideal, clean faces, and can be many times the measured ones, above all on diamond, SiC and nitrides. Our DFT code often warns that a k-mesh, which is shifted off Γ, lacks the crystal's symmetry. For 107 bulk crystals with that warning, the HSE06 gaps were within 0.1 eV of VASP's. Its effect on the slabs is untested.", "warnings": ["Only those faces of Bi₂Ti₄O₁₁ that have small cells were tried, so it may have one of lower energy.", "Nothing tests how far the two crystals would react in time, or whether this interface could be grown. Other faces, endings or oxygen contents can give very different values."], "caution": "Some of these results are doubtful; see the notes after them.", "substrate": {"formula": "Bi2Ti4O11", "space_group": "C2/c", "lattice_lengths_A": [14.6, 3.801, 14.941], "face": "(100)", "cells_in_the_ending": 1, "outer_planes_before_relaxing": "BiO, O at 0.8 Å, O at 1.3 Å, BiO at 2.1 Å (the cut goes through a plane of Bi₂O₂, and leaves it partly filled, with BiO)", "on_the_relaxed_bare_face": "each element's outermost atom lies at a depth of 0.0 Å for O, 0.1 Å for Bi and 2.5 Å for Ti", "hse06_gap_eV": 3.56, "r2scan_rvv10_gap_without_spin_orbit_coupling_eV": 2.52, "spin_orbit_coupling_included": true, "bare_ionisation_energy_eV": 6.96, "bare_electron_affinity_eV": 3.4}, "film": {"formula": "Ir", "space_group": "Fm-3m", "lattice_lengths_A": [3.833, 3.833, 3.833], "face": "(100)", "cells_in_the_ending": 1, "outer_planes_before_relaxing": "Ir, Ir at 1.9 Å", "note": "The lattice lengths are the unstrained crystal's, and the bare levels the strained film's.", "bare_work_function_eV": 5.72}, "fit": "8 cells of Ir(100) on 1 of Bi₂Ti₄O₁₁(100), with [001] along [010], in 56.8 Å² and 158 atoms; the film is strained by −0.8% and −2.5% in the plane and +1.3% along its normal", "values": {"electron_barrier_eV": 1.07, "hole_barrier_eV": 2.48, "work_of_separation_J_per_m2": 0.73, "shortest_distance_across_A": 2.05, "interface_dipole_eV": 1.25}, "standard_errors": {}, "definitions": {"electron_barrier_eV": "The substrate's conduction edge less the Fermi level.", "hole_barrier_eV": "The Fermi level less the substrate's valence edge.", "work_of_separation_J_per_m2": "The energy to part the interface into two relaxed slabs, with the film still strained.", "shortest_distance_across_A": "The shortest distance between an atom of the substrate and one of the film.", "interface_dipole_eV": "How far joining raises the film's levels against the substrate's, from where a common vacuum level puts them."}, "search": ["the learned potential PET-MAD, with D3's dispersion, relaxed 32 placings, and has a work of separation of 0.66 J/m² for this one", "Bi₂Ti₄O₁₁ ends, before relaxing and in one cell of its face, in BiO, O at 0.8 Å, O at 1.3 Å, BiO at 2.1 Å (the cut goes through a plane of Bi₂O₂, and leaves it partly filled, with BiO)"], "other_endings": [], "bonding": "shortest distance across 2.05 Å (Ir–O, the film's atom first); contacts within 1.17 times their covalent radii and 0.7 Å of both atoms' shortest: Ir–O 1.8 per nm² at 2.05 Å, Ir–Bi 1.8 per nm² at 2.68 Å", "structure": {"cell_A": [[3.801, 0.0, 0.0], [0.0, 14.941, 0.0], [0.0, 0.0, 51.2]], "symbols": "Bi O O O O Bi Ti Ti O O O O Ti Ti O O O O O O Ti Ti O O O O Ti Ti Bi Bi O O O O O O O O Bi Bi Ti Ti O O O O Ti Ti O O O O O O Ti Ti O O O O Ti Ti Bi Bi O O O O O O O O Bi Bi Ti Ti O O O O Ti Ti O O O O O O Ti Ti O O O O Ti Ti Bi O O O O Bi Ir Ir Ir Ir Ir Ir Ir Ir Ir Ir Ir Ir Ir Ir Ir Ir Ir Ir Ir Ir Ir Ir Ir Ir Ir Ir Ir Ir Ir Ir Ir Ir Ir Ir Ir Ir Ir Ir Ir Ir Ir Ir Ir Ir Ir Ir Ir Ir Ir Ir Ir Ir Ir Ir Ir Ir", "substrate_atoms": 102, "positions_from_the_learned_potential_A": [[2.53, 13.51, 6.94], [0.9, 12.09, 6.83], [0.99, 0.03, 7.62], [2.89, 9.57, 8.05], [2.82, 12.54, 8.81], [0.7, 11.03, 8.64], [2.82, 8.24, 9.31], [0.94, 0.49, 9.38], [2.86, 0.28, 9.54], [0.94, 7.75, 9.23], [2.84, 6.33, 10.14], [0.95, 13.8, 10.37], [2.84, 13.6, 10.71], [0.95, 6.22, 10.65], [2.84, 9.29, 10.73], [0.96, 2.05, 10.4], [2.93, 11.91, 11.44], [0.91, 4.56, 11.41], [0.94, 7.16, 12.15], [2.85, 14.48, 12.27], [0.95, 2.81, 12.01], [2.84, 10.31, 12.27], [0.96, 10.12, 12.61], [2.85, 2.56, 12.44], [0.94, 1.19, 13.45], [2.86, 8.66, 13.45], [0.98, 8.39, 13.56], [2.82, 0.92, 13.56], [0.69, 12.9, 14.01], [3.11, 5.43, 14.01], [0.98, 3.97, 14.1], [2.82, 11.44, 14.1], [0.9, 6.82, 14.78], [2.9, 14.29, 14.78], [1.0, 9.3, 15.35], [2.8, 1.83, 15.35], [0.92, 12.15, 16.03], [2.88, 4.68, 16.03], [1.21, 3.22, 16.12], [2.6, 10.69, 16.12], [0.92, 7.73, 16.58], [2.88, 0.26, 16.58], [0.96, 14.93, 16.69], [2.84, 7.46, 16.69], [0.94, 6.0, 17.56], [2.86, 13.47, 17.56], [0.95, 13.27, 17.92], [2.85, 5.8, 17.92], [0.95, 9.02, 17.93], [2.85, 1.55, 17.93], [1.04, 11.6, 18.71], [2.76, 4.13, 18.71], [2.85, 6.71, 19.49], [0.95, 14.18, 19.49], [2.85, 2.46, 19.5], [0.95, 9.93, 19.5], [2.86, 9.73, 19.87], [0.94, 2.26, 19.87], [2.84, 0.79, 20.74], [0.96, 8.26, 20.74], [2.88, 7.99, 20.85], [0.92, 0.52, 20.85], [2.6, 12.51, 21.3], [1.21, 5.04, 21.3], [2.88, 3.58, 21.39], [0.92, 11.05, 21.39], [2.8, 6.43, 22.07], [1.0, 13.9, 22.07], [2.9, 8.91, 22.64], [0.9, 1.44, 22.64], [2.82, 11.75, 23.32], [0.98, 4.28, 23.32], [3.11, 2.83, 23.41], [0.69, 10.3, 23.41], [2.82, 7.34, 23.87], [0.98, 14.81, 23.87], [2.85, 14.53, 24.06], [0.94, 7.1, 23.97], [2.84, 5.63, 24.83], [0.94, 13.09, 24.91], [2.84, 12.83, 25.3], [0.96, 5.44, 25.15], [2.86, 8.53, 25.31], [0.93, 1.21, 25.19], [2.88, 11.13, 25.99], [0.86, 3.8, 25.91], [0.94, 6.36, 26.77], [2.84, 13.63, 26.96], [0.95, 2.17, 26.7], [2.86, 9.48, 26.79], [0.96, 9.37, 27.32], [2.84, 1.9, 27.02], [0.94, 0.52, 27.94], [2.86, 7.95, 28.22], [0.98, 7.48, 28.15], [2.84, 0.21, 27.9], [3.15, 4.74, 28.92], [0.94, 3.24, 28.58], [0.9, 6.22, 29.51], [2.86, 0.56, 29.75], [3.03, 3.56, 30.71], [0.9, 1.76, 30.24], [1.1, 13.21, 44.37], [2.99, 13.21, 42.51], [1.09, 13.21, 40.56], [2.99, 13.21, 38.61], [1.09, 13.2, 36.67], [2.99, 13.19, 34.73], [1.1, 13.2, 32.86], [1.1, 2.0, 44.37], [2.99, 2.0, 42.51], [1.09, 2.0, 40.56], [2.99, 2.0, 38.61], [1.09, 2.01, 36.67], [2.99, 2.02, 34.73], [1.1, 1.96, 32.91], [3.0, 0.13, 44.37], [1.09, 0.13, 42.51], [2.99, 0.13, 40.56], [1.09, 0.14, 38.61], [2.99, 0.14, 36.67], [1.09, 0.12, 34.75], [3.0, 0.1, 32.88], [1.1, 5.74, 44.37], [2.99, 5.74, 42.51], [1.09, 5.74, 40.56], [2.99, 5.74, 38.61], [1.09, 5.74, 36.65], [2.99, 5.71, 34.67], [1.1, 5.8, 32.81], [3.0, 3.87, 44.37], [1.09, 3.87, 42.51], [2.99, 3.87, 40.56], [1.09, 3.87, 38.61], [2.99, 3.87, 36.65], [1.09, 3.89, 34.66], [2.99, 3.89, 32.71], [1.1, 9.47, 44.37], [2.99, 9.47, 42.51], [1.09, 9.47, 40.56], [2.99, 9.47, 38.61], [1.09, 9.47, 36.66], [2.99, 9.47, 34.71], [1.09, 9.47, 32.85], [3.0, 7.6, 44.37], [1.09, 7.6, 42.51], [2.99, 7.6, 40.56], [1.09, 7.61, 38.61], [2.99, 7.6, 36.66], [1.09, 7.6, 34.72], [3.0, 7.62, 32.85], [3.0, 11.34, 44.37], [1.09, 11.34, 42.51], [2.99, 11.34, 40.56], [1.09, 11.34, 38.61], [2.99, 11.34, 36.66], [1.09, 11.33, 34.71], [3.0, 11.34, 32.85]], "relaxed_positions_A": [[2.53, 13.51, 6.94], [0.9, 12.09, 6.83], [0.99, 0.03, 7.62], [2.89, 9.57, 8.05], [2.82, 12.54, 8.81], [0.7, 11.03, 8.64], [2.82, 8.24, 9.31], [0.94, 0.49, 9.38], [2.86, 0.28, 9.54], [0.94, 7.75, 9.23], [2.84, 6.33, 10.14], [0.95, 13.8, 10.37], [2.84, 13.6, 10.71], [0.95, 6.22, 10.65], [2.84, 9.29, 10.73], [0.96, 2.05, 10.4], [2.93, 11.91, 11.44], [0.91, 4.56, 11.41], [0.94, 7.16, 12.15], [2.85, 14.48, 12.27], [0.95, 2.81, 12.01], [2.84, 10.31, 12.27], [0.96, 10.12, 12.61], [2.85, 2.56, 12.44], [0.94, 1.19, 13.45], [2.86, 8.66, 13.45], [0.98, 8.39, 13.56], [2.82, 0.92, 13.56], [0.69, 12.9, 14.01], [3.11, 5.43, 14.01], [0.98, 3.97, 14.1], [2.82, 11.44, 14.1], [0.9, 6.82, 14.78], [2.9, 14.29, 14.78], [1.0, 9.3, 15.35], [2.8, 1.83, 15.35], [0.92, 12.15, 16.03], [2.88, 4.68, 16.03], [1.21, 3.22, 16.12], [2.6, 10.69, 16.12], [0.92, 7.73, 16.58], [2.88, 0.26, 16.58], [0.96, 14.93, 16.69], [2.84, 7.46, 16.69], [0.94, 6.0, 17.56], [2.86, 13.47, 17.56], [0.95, 13.27, 17.92], [2.85, 5.8, 17.92], [0.95, 9.02, 17.93], [2.85, 1.55, 17.93], [1.04, 11.6, 18.71], [2.76, 4.13, 18.71], [2.85, 6.71, 19.49], [0.95, 14.18, 19.49], [2.85, 2.46, 19.5], [0.95, 9.93, 19.5], [2.86, 9.73, 19.87], [0.94, 2.26, 19.87], [2.84, 0.79, 20.74], [0.96, 8.26, 20.74], [2.88, 7.99, 20.85], [0.92, 0.52, 20.85], [2.6, 12.51, 21.3], [1.21, 5.04, 21.3], [2.88, 3.58, 21.39], [0.92, 11.05, 21.39], [2.8, 6.43, 22.07], [1.0, 13.9, 22.07], [2.9, 8.91, 22.64], [0.9, 1.44, 22.64], [2.82, 11.75, 23.32], [0.98, 4.28, 23.32], [3.11, 2.83, 23.41], [0.69, 10.3, 23.41], [2.82, 7.34, 23.87], [0.98, 14.81, 23.87], [2.85, 14.52, 24.04], [0.94, 7.09, 23.95], [2.84, 5.63, 24.84], [0.95, 13.08, 24.9], [2.84, 12.84, 25.3], [0.95, 5.44, 25.17], [2.85, 8.53, 25.3], [0.94, 1.19, 25.19], [2.88, 11.12, 25.97], [0.85, 3.78, 25.87], [0.94, 6.36, 26.78], [2.85, 13.62, 26.94], [0.96, 2.17, 26.73], [2.85, 9.48, 26.79], [0.95, 9.37, 27.3], [2.85, 1.89, 27.04], [0.95, 0.52, 27.93], [2.85, 7.97, 28.21], [0.97, 7.49, 28.17], [2.85, 0.19, 27.93], [3.16, 4.72, 28.92], [0.95, 3.28, 28.52], [0.88, 6.23, 29.5], [2.87, 0.49, 29.76], [3.03, 3.52, 30.69], [0.92, 1.74, 30.26], [1.12, 13.14, 44.37], [3.02, 13.14, 42.51], [1.12, 13.15, 40.56], [3.02, 13.15, 38.61], [1.12, 13.14, 36.68], [3.02, 13.13, 34.72], [1.12, 13.14, 32.86], [1.12, 1.94, 44.37], [3.02, 1.94, 42.51], [1.12, 1.94, 40.56], [3.02, 1.94, 38.61], [1.12, 1.94, 36.68], [3.02, 1.95, 34.73], [1.12, 1.92, 32.93], [3.02, 0.07, 44.37], [1.12, 0.07, 42.51], [3.02, 0.07, 40.56], [1.12, 0.07, 38.61], [3.02, 0.08, 36.67], [1.12, 0.06, 34.74], [3.02, 0.05, 32.87], [1.12, 5.67, 44.37], [3.02, 5.67, 42.51], [1.12, 5.68, 40.56], [3.02, 5.68, 38.61], [1.12, 5.68, 36.67], [3.02, 5.67, 34.68], [1.12, 5.71, 32.83], [3.02, 3.81, 44.37], [1.12, 3.81, 42.51], [3.02, 3.81, 40.56], [1.12, 3.81, 38.61], [3.02, 3.81, 36.65], [1.12, 3.83, 34.69], [3.02, 3.8, 32.72], [1.12, 9.41, 44.37], [3.02, 9.41, 42.51], [1.12, 9.41, 40.56], [3.02, 9.41, 38.61], [1.12, 9.41, 36.67], [3.02, 9.41, 34.71], [1.12, 9.41, 32.85], [3.02, 7.54, 44.37], [1.12, 7.54, 42.51], [3.02, 7.54, 40.56], [1.12, 7.54, 38.61], [3.02, 7.54, 36.66], [1.12, 7.54, 34.71], [3.02, 7.56, 32.84], [3.02, 11.28, 44.37], [1.12, 11.28, 42.51], [3.02, 11.28, 40.56], [1.12, 11.28, 38.61], [3.02, 11.27, 36.67], [1.12, 11.27, 34.71], [3.02, 11.28, 32.85]], "largest_force_eV_per_A": 0.04}, "notes_on_the_results": {"warnings": ["Bi₂Ti₄O₁₁'s bare levels, and so the dipole, are those of its partly filled plane, and may be far from a real surface's. So may the line-up, where the crystals hardly bond."]}, "run_times": ["structure search with the learned potential PET-MAD and D3 (158 atoms): 345 s on 16 vCPUs (AMD EPYC).", "r²SCAN+rVV10 potentials and edges of a bulk crystal in our DFT code (34 atoms): 15 s on 16 vCPUs (AMD EPYC).", "HSE06 band edges of a bulk crystal in our DFT code (34 atoms): 14 s on 60 vCPUs (AMD EPYC).", "r²SCAN+rVV10 relaxation of a slab in our DFT code, 3 runs (56 to 158 atoms): 71 to 1,284 s each on 16 vCPUs (Intel Xeon).", "r²SCAN+rVV10 single point of a slab in our DFT code, 3 runs (56 to 158 atoms): 83 to 415 s each on 16 vCPUs (Intel Xeon)."]}